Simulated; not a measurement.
{"material": "Pm-3m LaPd₃(100) on Fm-3m CaO(100)", "family": "metals on semiconductors and insulators", "design": {"substrate": "CaO", "film": "LaPd3", "fit": 1}, "method": "One abrupt interface between two stoichiometric slabs in vacuum, at 0 K, with the film strained to the substrate. Indices are on the axes of each space group's standard setting. Each crystal was relaxed beforehand in r²SCAN+rVV10 in VASP. The learned potential PET-MAD ranked its faces and endings, and with D3 chose the arrangement, and but for magnetic metals and some other magnets set the film's thinning and inner displacements and each slab's far face, which DFT holds as they are. r²SCAN+rVV10 in our DFT code (PAW, 480 eV, dipole correction) relaxed up to 6 Å on each side of the interface, and the same atoms of each slab alone, for up to three pairs of endings. The values are those of the pair with the highest work of separation less the cost of its two cuts, which is the potential's less what the bare slabs gain in DFT. Band edges are those of the unstrained bulk crystals in HSE06, plus any spin–orbit shift from r²SCAN in VASP, lined up by the atoms' potentials in each slab's middle, and followed to the interface along any field there.", "check_against_measurements": {"summary": "The barriers were compared with published measurements on 249 pairs, whatever face was measured and with a pair's two barriers related by its measured gap, and were 0.45 eV off for electrons and 0.53 for holes (root mean square), with the largest misses on wide gaps. Their differences between two substrates under one metal beat predicting none, though for electrons only narrowly without the gaps of over 5 eV, but those between two metals on one substrate didn't: they were 0.44 eV off against 0.38, though 70% of those measured at 0.2 eV or more had the right sign. The works were compared with those of 62 pairs, mostly from liquid drops on ceramics or glass and then raised by 28% (the median by which the solid metals' calculated surface energies exceed their liquids' measured surface tensions), and were 0.76 J/m² too high on average, most of all on nitrides, SiC and diamond, and their differences were worse than predicting none (1.04 against 0.54 J/m²). The dipole is unchecked. Where two metals' barriers were calculated to differ by 0.65 eV or more, the measured difference was typically a third of that, so a ranking of metals is the calculation's, and may not hold in real contacts. The 25 electron barriers that were calculated at 0.6 eV or less, with 1.5 eV or more for holes, were 0.5 eV too low on average. About a fifth of the library was added after this comparison: most of its magnets, ordered alloys and semimetals, every crystal of over 24 atoms, and those with Pr, Nd or a noble gas. Eleven electron barriers with those metals, seven of them Cr's, were then 0.77 eV off, or 0.43 without Cr on BN, which was 2.2 eV too low. Three more were stopped unfinished.", "properties": {"electron barrier": {"bar": "missed, with an error in a change of substrate of 0.63 eV, against a bar of 0.40 and 1.31 for predicting no change", "least_change_taken_as_resolved": "0.65 eV"}, "hole barrier": {"bar": "missed, with an error in a change of substrate of 0.80 eV, against a bar of 0.40 and 1.71 for predicting no change", "least_change_taken_as_resolved": "0.8 eV"}}, "failed": {"a barrier's change between two metals on one substrate": "an error of 0.44 eV, against a bar of 0.40 and 0.38 for predicting no change", "work of separation": "an error in a change of 1.04 J/m², against a bar of 0.45 and 0.54 for predicting no change"}}, "known_limit": "Against measurements of liquid metals on crystals with a gap, this method's works of separation did worse than predicting no change. They are those of ideal, clean faces, and can be many times the measured ones, above all on diamond, SiC and nitrides. Our DFT code often warns that a k-mesh, which is shifted off Γ, lacks the crystal's symmetry. For 107 bulk crystals with that warning, the HSE06 gaps were within 0.1 eV of VASP's. Its effect on the slabs is untested.", "warnings": ["Nothing tests how far the two crystals would react in time, or whether this interface could be grown. Other faces, endings or oxygen contents can give very different values."], "caution": "Some of these results are doubtful; see the notes after them.", "substrate": {"formula": "CaO", "space_group": "Fm-3m", "lattice_lengths_A": [4.793, 4.793, 4.793], "face": "(100)", "cells_in_the_ending": 1, "outer_planes_before_relaxing": "CaO, CaO at 2.4 Å", "on_the_relaxed_bare_face": "each element's outermost atom lies at a depth of 0.0 Å for Ca and 0.0 Å for O", "hse06_gap_eV": 5.31, "r2scan_rvv10_gap_without_spin_orbit_coupling_eV": 4.16, "spin_orbit_coupling_included": false, "bare_ionisation_energy_eV": 5.2, "bare_electron_affinity_eV": -0.12}, "film": {"formula": "LaPd3", "space_group": "Pm-3m", "lattice_lengths_A": [4.184, 4.184, 4.184], "face": "(100)", "cells_in_the_ending": 1, "outer_planes_before_relaxing": "Pd₂, LaPd at 2.1 Å", "on_the_relaxed_bare_face": "each element's outermost atom lies at a depth of 0.0 Å for Pd and 1.8 Å for La", "note": "The lattice lengths are the unstrained crystal's, and the bare levels the strained film's.", "bare_work_function_eV": 4.81}, "fit": "5 cells of LaPd₃(100) on 8 of CaO(100), with [02-1] along [001], in 91.9 Å² and 188 atoms; the film is strained by +2.5% and +2.5% in the plane and −2.3% along its normal", "values": {"electron_barrier_eV": 2.78, "hole_barrier_eV": 2.54, "work_of_separation_J_per_m2": 1.33, "shortest_distance_across_A": 2.26, "interface_dipole_eV": 2.15}, "standard_errors": {}, "definitions": {"electron_barrier_eV": "The substrate's conduction edge less the Fermi level.", "hole_barrier_eV": "The Fermi level less the substrate's valence edge.", "work_of_separation_J_per_m2": "The energy to part the interface into two relaxed slabs, with the film still strained.", "shortest_distance_across_A": "The shortest distance between an atom of the substrate and one of the film.", "interface_dipole_eV": "How far joining raises the film's levels against the substrate's, from where a common vacuum level puts them."}, "search": ["the learned potential PET-MAD, with D3's dispersion, relaxed 32 placings of 2 pairs of endings, and has a work of separation of 1.40 J/m² for this one", "CaO ends, before relaxing and in one cell of its face, in CaO, CaO at 2.4 Å", "LaPd₃ ends, before relaxing and in one cell of its face, in Pd₂, LaPd at 2.1 Å"], "other_endings": ["in the same DFT with LaPd₃ ending in LaPd, Pd₂ at 2.1 Å, which ranks 0.70 J/m² behind: electron barrier 1.80 eV, hole barrier 3.52 eV, dipole +1.43 eV and work of separation 0.66 J/m², with a bare work function of 3.11 eV for LaPd₃ and La–O nearest across (its joined cell's furthest atom, of Pd, moved 0.40 Å)"], "bonding": "shortest distance across 2.26 Å (Pd–O, the film's atom first); contacts within 1.17 times their covalent radii and 0.7 Å of both atoms' shortest: Pd–O 4.4 per nm² at 2.26 Å, Pd–Ca 10.9 per nm² at 2.85–3.11 Å", "structure": {"cell_A": [[6.778, 6.778, 0.0], [-6.778, 6.778, 0.0], [0.0, 0.0, 43.2]], "symbols": "Ca O Ca O Ca O Ca O Ca O Ca O Ca O Ca O Ca O Ca O Ca O Ca O Ca O Ca O Ca O Ca O Ca O Ca O Ca O Ca O Ca O Ca O Ca O Ca O Ca O Ca O Ca O Ca O Ca O Ca O Ca O Ca O Ca O Ca O Ca O Ca O Ca O Ca O Ca O Ca O Ca O Ca O Ca O Ca O Ca O Ca O Ca O Ca O Ca O Ca O Ca O Ca O Ca O Ca O Ca O Ca O Ca O Ca O Ca O Ca O Ca O Ca O Ca O Ca O La Pd Pd Pd La Pd Pd Pd La Pd Pd Pd La Pd Pd Pd La Pd Pd Pd La Pd Pd Pd La Pd Pd Pd La Pd Pd Pd La Pd Pd Pd La Pd Pd Pd La Pd Pd Pd La Pd Pd Pd La Pd Pd Pd La Pd Pd Pd La Pd Pd Pd", "substrate_atoms": 128, "positions_from_the_learned_potential_A": [[-1.69, 5.08, 6.94], [3.39, 10.16, 6.97], [3.39, 10.17, 9.31], [-1.7, 5.08, 9.32], [-1.69, 5.08, 11.7], [-3.39, 3.39, 11.7], [-3.39, 3.39, 14.1], [-1.69, 5.08, 14.1], [-1.69, 5.08, 16.49], [-3.39, 3.39, 16.49], [-3.39, 3.39, 18.89], [-1.69, 5.08, 18.89], [-1.7, 5.09, 21.28], [-3.39, 3.39, 21.26], [-3.39, 3.42, 23.66], [-1.72, 5.11, 23.59], [-1.69, 8.47, 6.94], [-3.39, 6.78, 6.97], [-3.39, 6.78, 9.31], [-1.7, 8.47, 9.32], [-1.69, 8.47, 11.7], [-3.39, 6.78, 11.7], [-3.39, 6.78, 14.1], [-1.69, 8.47, 14.1], [-1.69, 8.47, 16.49], [-3.39, 6.78, 16.49], [-3.39, 6.78, 18.89], [-1.69, 8.47, 18.89], [-1.7, 8.46, 21.28], [-3.41, 6.78, 21.28], [-3.45, 6.77, 23.68], [-1.73, 8.47, 23.6], [-5.08, 8.47, 6.94], [-0.0, 13.55, 6.97], [0.0, 13.56, 9.31], [1.69, 1.69, 9.32], [1.69, 1.69, 11.7], [0.0, 0.0, 11.7], [-0.0, 0.0, 14.1], [1.69, 1.69, 14.1], [1.69, 1.69, 16.49], [0.0, 0.0, 16.49], [-0.0, 0.0, 18.89], [1.69, 1.69, 18.89], [1.69, 1.7, 21.28], [-0.0, 0.01, 21.28], [-6.77, 6.78, 23.67], [1.69, 1.74, 23.6], [1.7, 5.08, 6.94], [-0.0, 3.39, 6.97], [0.0, 3.39, 9.31], [1.69, 5.08, 9.32], [1.69, 5.08, 11.7], [0.0, 3.39, 11.7], [0.0, 3.39, 14.1], [1.69, 5.08, 14.1], [1.69, 5.08, 16.49], [0.0, 3.39, 16.49], [-0.0, 3.39, 18.89], [1.69, 5.08, 18.89], [1.7, 5.09, 21.28], [0.0, 3.41, 21.28], [-0.0, 3.46, 23.69], [1.74, 5.09, 23.6], [1.7, 8.47, 6.94], [-0.0, 6.78, 6.97], [0.0, 6.78, 9.31], [1.69, 8.47, 9.32], [1.69, 8.47, 11.7], [0.0, 6.78, 11.7], [-0.0, 6.78, 14.1], [1.69, 8.47, 14.1], [1.69, 8.47, 16.49], [0.0, 6.78, 16.49], [-0.0, 6.78, 18.89], [1.69, 8.47, 18.89], [1.71, 8.46, 21.28], [0.0, 6.78, 21.28], [-0.0, 6.77, 23.68], [1.72, 8.44, 23.61], [1.7, 11.86, 6.94], [-0.0, 10.16, 6.97], [0.0, 10.17, 9.31], [1.69, 11.86, 9.32], [1.69, 11.86, 11.7], [-0.0, 10.17, 11.7], [-0.0, 10.17, 14.1], [1.69, 11.86, 14.1], [-5.08, 5.08, 16.49], [-0.0, 10.17, 16.49], [-0.0, 10.17, 18.89], [1.69, 11.86, 18.89], [1.69, 11.85, 21.27], [0.0, 10.15, 21.28], [0.01, 10.11, 23.67], [1.67, 11.84, 23.59], [-1.69, 11.86, 6.94], [-3.39, 10.16, 6.97], [-3.39, 10.17, 9.31], [5.08, 5.08, 9.32], [5.08, 5.08, 11.7], [3.39, 3.39, 11.7], [3.39, 3.39, 14.1], [5.08, 5.08, 14.1], [5.08, 5.08, 16.49], [3.39, 3.39, 16.49], [3.39, 3.39, 18.89], [5.08, 5.08, 18.89], [-1.69, 11.86, 21.27], [3.39, 3.39, 21.26], [-3.38, 10.16, 23.64], [-1.69, 11.83, 23.59], [5.08, 8.47, 6.94], [3.39, 6.78, 6.97], [3.39, 6.78, 9.31], [5.08, 8.47, 9.32], [5.08, 8.47, 11.7], [3.39, 6.78, 11.7], [3.39, 6.78, 14.1], [5.08, 8.47, 14.1], [-1.69, 1.69, 16.49], [3.39, 6.78, 16.49], [3.39, 6.78, 18.89], [5.08, 8.47, 18.89], [-1.68, 1.71, 21.28], [3.41, 6.78, 21.28], [3.46, 6.79, 23.68], [-1.66, 1.73, 23.62], [-4.72, 6.05, 36.26], [3.41, 10.11, 35.87], [-2.69, 5.37, 34.12], [1.38, 10.79, 34.12], [-4.73, 6.04, 32.04], [3.41, 10.11, 32.05], [-2.64, 5.27, 30.02], [1.46, 10.84, 30.03], [-4.46, 6.2, 27.88], [3.4, 10.11, 27.94], [-2.3, 5.26, 25.98], [1.5, 11.27, 25.96], [-0.66, 4.7, 36.26], [0.7, 1.98, 35.87], [1.38, 4.01, 34.12], [-1.33, 2.65, 34.12], [-0.66, 4.69, 32.04], [0.7, 1.98, 32.05], [1.41, 3.98, 30.08], [-1.44, 2.6, 30.02], [-0.52, 4.36, 27.82], [0.7, 1.93, 28.33], [2.1, 5.19, 25.79], [-1.68, 2.29, 25.87], [0.7, 8.76, 36.26], [2.06, 6.05, 35.87], [2.73, 8.08, 34.12], [0.02, 6.72, 34.12], [0.69, 8.75, 32.04], [2.05, 6.04, 32.05], [2.67, 8.16, 30.03], [0.0, 6.72, 30.08], [0.54, 9.07, 27.86], [1.98, 6.04, 28.32], [2.28, 8.44, 25.86], [0.05, 6.75, 26.52], [4.77, 7.41, 36.26], [-0.65, 11.47, 35.87], [0.02, 13.5, 34.12], [4.09, 5.36, 34.12], [4.76, 7.4, 32.04], [-0.66, 11.47, 32.05], [0.0, 13.5, 30.08], [4.07, 5.33, 30.06], [4.41, 7.26, 27.82], [-0.63, 11.55, 28.27], [-0.02, 0.03, 26.51], [-1.55, 11.5, 25.77], [-3.37, 10.12, 36.26], [-2.01, 7.4, 35.87], [-1.33, 9.43, 34.12], [-4.04, 8.08, 34.12], [-3.37, 10.11, 32.04], [-2.01, 7.4, 32.05], [-1.38, 9.46, 30.05], [-4.0, 8.12, 30.07], [-3.36, 10.12, 27.64], [-1.96, 7.37, 28.27], [-2.03, 8.31, 25.78], [1.55, 2.07, 25.8]], "relaxed_positions_A": [[-1.69, 5.08, 6.94], [3.39, 10.16, 6.97], [3.39, 10.17, 9.31], [-1.7, 5.08, 9.32], [-1.69, 5.08, 11.7], [-3.39, 3.39, 11.7], [-3.39, 3.39, 14.1], [-1.69, 5.08, 14.1], [-1.69, 5.08, 16.49], [-3.39, 3.39, 16.49], [-3.39, 3.39, 18.89], [-1.69, 5.08, 18.89], [-1.7, 5.09, 21.27], [-3.39, 3.39, 21.27], [-3.39, 3.39, 23.64], [-1.71, 5.1, 23.59], [-1.69, 8.47, 6.94], [-3.39, 6.78, 6.97], [-3.39, 6.78, 9.31], [-1.7, 8.47, 9.32], [-1.69, 8.47, 11.7], [-3.39, 6.78, 11.7], [-3.39, 6.78, 14.1], [-1.69, 8.47, 14.1], [-1.69, 8.47, 16.49], [-3.39, 6.78, 16.49], [-3.39, 6.78, 18.89], [-1.69, 8.47, 18.89], [-1.7, 8.46, 21.27], [-3.4, 6.78, 21.29], [-3.44, 6.76, 23.68], [-1.72, 8.48, 23.6], [-5.08, 8.47, 6.94], [-0.0, 13.55, 6.97], [0.0, 13.56, 9.31], [1.69, 1.69, 9.32], [1.69, 1.69, 11.7], [0.0, 0.0, 11.7], [0.0, 0.0, 14.1], [1.69, 1.69, 14.1], [1.69, 1.69, 16.49], [0.0, 0.0, 16.49], [0.0, 0.0, 18.89], [1.69, 1.69, 18.89], [1.69, 1.7, 21.27], [0.0, -0.0, 21.29], [-6.78, 6.78, 23.67], [1.7, 1.72, 23.6], [1.7, 5.08, 6.94], [-0.0, 3.39, 6.97], [0.0, 3.39, 9.31], [1.69, 5.08, 9.32], [1.69, 5.08, 11.7], [0.0, 3.39, 11.7], [0.0, 3.39, 14.1], [1.69, 5.08, 14.1], [1.69, 5.08, 16.49], [0.0, 3.39, 16.49], [0.0, 3.39, 18.89], [1.69, 5.08, 18.89], [1.7, 5.09, 21.27], [0.0, 3.4, 21.29], [-0.01, 3.44, 23.68], [1.73, 5.08, 23.6], [1.7, 8.47, 6.94], [-0.0, 6.78, 6.97], [0.0, 6.78, 9.31], [1.69, 8.47, 9.32], [1.69, 8.47, 11.7], [0.0, 6.78, 11.7], [0.0, 6.78, 14.1], [1.69, 8.47, 14.1], [1.69, 8.47, 16.49], [0.0, 6.78, 16.49], [0.0, 6.78, 18.89], [1.69, 8.47, 18.89], [1.7, 8.46, 21.27], [0.0, 6.78, 21.29], [0.0, 6.78, 23.67], [1.71, 8.45, 23.59], [1.7, 11.86, 6.94], [-0.0, 10.16, 6.97], [0.0, 10.17, 9.31], [1.69, 11.86, 9.32], [1.69, 11.86, 11.7], [0.0, 10.17, 11.7], [0.0, 10.17, 14.1], [1.69, 11.86, 14.1], [-5.08, 5.08, 16.49], [0.0, 10.17, 16.49], [0.0, 10.17, 18.89], [1.69, 11.86, 18.89], [1.69, 11.85, 21.27], [-0.0, 10.15, 21.29], [0.01, 10.12, 23.68], [1.67, 11.84, 23.59], [-1.69, 11.86, 6.94], [-3.39, 10.16, 6.97], [-3.39, 10.17, 9.31], [5.08, 5.08, 9.32], [5.08, 5.08, 11.7], [3.39, 3.39, 11.7], [3.39, 3.39, 14.1], [5.08, 5.08, 14.1], [5.08, 5.08, 16.49], [3.39, 3.39, 16.49], [3.39, 3.39, 18.89], [5.08, 5.08, 18.89], [-1.69, 11.85, 21.27], [3.39, 3.39, 21.27], [-3.39, 10.16, 23.64], [-1.7, 11.83, 23.6], [5.08, 8.47, 6.94], [3.39, 6.78, 6.97], [3.39, 6.78, 9.31], [5.08, 8.47, 9.32], [5.08, 8.47, 11.7], [3.39, 6.78, 11.7], [3.39, 6.78, 14.1], [5.08, 8.47, 14.1], [-1.69, 1.69, 16.49], [3.39, 6.78, 16.49], [3.39, 6.78, 18.89], [5.08, 8.47, 18.89], [-1.69, 1.7, 21.27], [3.4, 6.77, 21.29], [3.44, 6.79, 23.68], [-1.67, 1.71, 23.59], [-4.73, 6.08, 36.29], [3.4, 10.14, 35.91], [-2.7, 5.39, 34.16], [1.37, 10.81, 34.16], [-4.74, 6.07, 32.07], [3.4, 10.14, 32.09], [-2.65, 5.31, 30.08], [1.45, 10.86, 30.09], [-4.44, 6.21, 27.9], [3.4, 10.14, 28.01], [-2.3, 5.15, 25.96], [1.62, 11.25, 25.95], [-0.67, 4.72, 36.29], [0.69, 2.01, 35.91], [1.37, 4.04, 34.16], [-1.34, 2.68, 34.16], [-0.67, 4.71, 32.07], [0.69, 2.0, 32.09], [1.4, 4.0, 30.11], [-1.43, 2.63, 30.08], [-0.53, 4.41, 27.89], [0.68, 1.94, 28.36], [2.09, 5.23, 25.83], [-1.64, 2.29, 25.94], [0.69, 8.79, 36.29], [2.05, 6.07, 35.91], [2.72, 8.11, 34.16], [0.01, 6.75, 34.16], [0.68, 8.78, 32.07], [2.04, 6.07, 32.09], [2.67, 8.19, 30.09], [0.01, 6.75, 30.13], [0.54, 9.09, 27.89], [1.98, 6.07, 28.36], [2.3, 8.41, 25.94], [0.02, 6.76, 26.52], [4.76, 7.43, 36.29], [-0.66, 11.5, 35.91], [0.01, 13.53, 34.16], [4.08, 5.39, 34.16], [4.75, 7.43, 32.07], [-0.67, 11.49, 32.09], [0.0, 13.53, 30.13], [4.04, 5.35, 30.11], [4.43, 7.29, 27.88], [-0.66, 11.56, 28.35], [-0.0, -0.01, 26.52], [-1.54, 11.47, 25.83], [-3.38, 10.14, 36.29], [-2.02, 7.43, 35.91], [-1.34, 9.46, 34.16], [-4.05, 8.1, 34.16], [-3.38, 10.14, 32.07], [-2.02, 7.43, 32.09], [-1.39, 9.5, 30.1], [-4.02, 8.14, 30.11], [-3.38, 10.14, 27.68], [-1.96, 7.42, 28.35], [-2.06, 8.3, 25.83], [1.53, 2.07, 25.83]], "largest_force_eV_per_A": 0.031}, "notes_on_the_results": {"warnings": ["The joined cell has rearranged, moving an atom of Pd in LaPd₃ by 1.4 Å, and another search could end elsewhere.", "Alone, the slab of LaPd₃ has rearranged, moving an atom of Pd by 1.6 Å, much as in the joined cell. Its bare levels are that slab's, and the work is measured against it."]}, "run_times": ["structure search with the learned potential PET-MAD and D3 (188 atoms): 234 s on 16 vCPUs (AMD EPYC).", "r²SCAN+rVV10 potentials and edges of a bulk crystal in our DFT code (2 atoms): 4 s on 16 vCPUs (AMD EPYC).", "HSE06 band edges of a bulk crystal in our DFT code (2 atoms): 9 s on 16 vCPUs (AMD EPYC).", "r²SCAN+rVV10 relaxation of a slab in our DFT code, 5 runs (60 to 188 atoms): 67 to 1,900 s each on 16 vCPUs (AMD EPYC, Intel Xeon).", "r²SCAN+rVV10 single point of a slab in our DFT code, 2 runs (188 atoms): 442 to 680 s each on 60 vCPUs (Intel Xeon).", "r²SCAN+rVV10 single point of a slab in our DFT code, 3 runs (60 to 128 atoms): 55 to 103 s each on 16 vCPUs (AMD EPYC, Intel Xeon)."]}